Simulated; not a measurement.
{"material": "P4/nmm Ba₂OTe(001) on Pbam Bi₂Al₄O₉(001)", "family": "junctions of semiconductors and insulators", "design": {"substrate": "Bi2Al4O9", "film": "Ba2OTe", "fit": 1}, "method": "One abrupt interface between two stoichiometric slabs in vacuum, at 0 K, with the film strained to the substrate. Indices are on the axes of each space group's standard setting. Each crystal was relaxed beforehand in r²SCAN+rVV10 in VASP. The learned potential PET-MAD ranked its faces and endings, and with D3 chose the arrangement, and but for magnetic metals and some other magnets set the film's thinning and inner displacements and each slab's far face, which DFT holds as they are. r²SCAN+rVV10 in our DFT code (PAW, 480 eV, dipole correction) relaxed up to 6 Å on each side of the interface, and the same atoms of each slab alone, for up to three pairs of endings. The values are those of the pair with the highest work of separation less the cost of its two cuts, which is the potential's less what the bare slabs gain in DFT. Band edges are those of the unstrained bulk crystals in HSE06, plus any spin–orbit shift from r²SCAN in VASP, lined up by the atoms' potentials in each slab's middle, and followed to the interface along any field there.", "check_against_measurements": {"summary": "The valence offsets were compared with published measurements on 103 pairs, whatever face was measured, and the conduction offsets on 40, many of them derived from measured gaps. They were 0.91 and 0.93 eV off (root mean square). Half of the valence offsets were within 0.38 eV, but 19 missed by over 1 eV, and the worst by 3.9 eV. Sorted afterwards, those with a face that is said to be made neutral by a partly filled plane, or with a warning of a field, did no better than predicting no change, and those with a gap of over 6 eV were about 1.2 eV off. The work and the dipole are unchecked. About a fifth of the library was added after this comparison: most of its magnets, ordered alloys and semimetals, every crystal of over 24 atoms, and those with Pr, Nd or a noble gas.", "properties": {"valence offset": {"bar": "missed, with a mean error in a change of 0.92 eV, against a bar of 0.35 and 1.76 for predicting no change", "least_change_taken_as_resolved": "0.95 eV"}, "conduction offset": {"bar": "missed, with a mean error in a change of 0.70 eV, against a bar of 0.35 and 1.42 for predicting no change", "least_change_taken_as_resolved": "0.95 eV"}}}, "warnings": ["Only those faces of Bi₂Al₄O₉ that have small cells were tried, so it may have one of lower energy.", "Nothing tests how far the two crystals would react in time, or whether this interface could be grown. Other faces, endings or oxygen contents can give very different values."], "caution": "Some of these results are doubtful; see the notes after them.", "substrate": {"formula": "Bi2Al4O9", "space_group": "Pbam", "lattice_lengths_A": [7.695, 8.102, 5.677], "face": "(001)", "cells_in_the_ending": 1, "outer_planes_before_relaxing": "Bi₂O₂, Al₂O₄ at 1.4 Å, Al₄O₆ at 2.8 Å (the cut goes through a plane of Bi₄O₄, and leaves it partly filled, with Bi₂O₂)", "on_the_relaxed_bare_face": "each element's outermost atom lies at a depth of 0.0 Å for O, 0.1 Å for Bi and 1.6 Å for Al", "hse06_gap_eV": 3.86, "r2scan_rvv10_gap_without_spin_orbit_coupling_eV": 3.17, "spin_orbit_coupling_included": true, "bare_ionisation_energy_eV": 5.94, "bare_electron_affinity_eV": 2.08}, "film": {"formula": "Ba2OTe", "space_group": "P4/nmm", "lattice_lengths_A": [5.042, 5.042, 9.982], "face": "(001)", "cells_in_the_ending": 1, "outer_planes_before_relaxing": "Ba, Te at 0.4 Å, O at 2.4 Å", "on_the_relaxed_bare_face": "each element's outermost atom lies at a depth of 0.0 Å for Ba, 0.3 Å for Te and 2.4 Å for O", "note": "The lattice lengths are the unstrained crystal's, and the bare levels the strained film's.", "hse06_gap_eV": 2.42, "r2scan_rvv10_gap_without_spin_orbit_coupling_eV": 2.1, "spin_orbit_coupling_included": true, "bare_ionisation_energy_eV": 4.35, "bare_electron_affinity_eV": 1.93}, "fit": "5 cells of Ba₂OTe(001) on 2 of Bi₂Al₄O₉(001), with [2-10] along [110], in 124.7 Å² and 320 atoms; the film is strained by +1.6% and −3.5% in the plane and +0.7% along its normal", "values": {"valence_offset_eV": 1.6, "conduction_offset_eV": 0.15, "work_of_separation_J_per_m2": 0.34, "shortest_distance_across_A": 2.78, "interface_dipole_eV": 0.0, "alignment": "staggered (type II), with the lower conduction edge in Bi₂Al₄O₉ and the higher valence edge in Ba₂OTe"}, "standard_errors": {}, "definitions": {"valence_offset_eV": "The film's valence edge less the substrate's.", "conduction_offset_eV": "The film's conduction edge less the substrate's.", "work_of_separation_J_per_m2": "The energy to part the interface into two relaxed slabs, with the film still strained.", "shortest_distance_across_A": "The shortest distance between an atom of the substrate and one of the film.", "interface_dipole_eV": "How far joining raises the film's levels against the substrate's, from where a common vacuum level puts them."}, "search": ["the learned potential PET-MAD, with D3's dispersion, relaxed 32 placings, and has a work of separation of 0.36 J/m² for this one", "Bi₂Al₄O₉ ends, before relaxing and in one cell of its face, in Bi₂O₂, Al₂O₄ at 1.4 Å, Al₄O₆ at 2.8 Å (the cut goes through a plane of Bi₄O₄, and leaves it partly filled, with Bi₂O₂)", "Ba₂OTe ends, before relaxing and in one cell of its face, in Ba, Te at 0.4 Å, O at 2.4 Å"], "other_endings": [], "bonding": "shortest distance across 2.78 Å (Ba–O, the film's atom first); contacts within 1.17 times their covalent radii and 0.7 Å of both atoms' shortest: Ba–O 2.4 per nm² at 2.78–3.10 Å, Te–Bi 0.8 per nm² at 3.32 Å, Ba–Bi 2.4 per nm² at 3.38–3.65 Å", "structure": {"cell_A": [[7.695, 8.102, 0.0], [-7.695, 8.102, 0.0], [0.0, 0.0, 56.0]], "symbols": "Bi Bi O O O O O O Al Al Al Al Al Al O O O O O O Al Al O O O O Bi Bi Bi Bi O O O O O O O O Al Al Al Al Al Al O O O O O O Al Al O O O O Bi Bi Bi Bi O O O O O O O O Al Al Al Al Al Al O O O O O O Al Al O O O O Bi Bi Bi Bi O O O O O O O O Al Al Al Al Al Al O O O O O O Al Al O O O O Bi Bi O O Bi Bi O O O O O O Al Al Al Al Al Al O O O O O O Al Al O O O O Bi Bi Bi Bi O O O O O O O O Al Al Al Al Al Al O O O O O O Al Al O O O O Bi Bi Bi Bi O O O O O O O O Al Al Al Al Al Al O O O O O O Al Al O O O O Bi Bi Bi Bi O O O O O O O O Al Al Al Al Al Al O O O O O O Al Al O O O O Bi Bi O O Ba Te O Ba Ba O Te Ba Ba Te O Ba Ba O Te Ba Ba Te O Ba Ba O Te Ba Ba Te O Ba Ba O Te Ba Ba Te O Ba Ba O Te Ba Ba Te O Ba Ba O Te Ba Ba Te O Ba Ba O Te Ba Ba Te O Ba Ba O Te Ba Ba Te O Ba Ba O Te Ba Ba Te O Ba Ba O Te Ba", "substrate_atoms": 240, "positions_from_the_learned_potential_A": [[-1.02, 13.75, 7.22], [-2.82, 9.7, 7.22], [6.65, 7.71, 7.1], [-2.8, 11.76, 7.1], [-1.13, 9.82, 8.52], [0.59, 6.31, 8.48], [4.98, 5.76, 8.52], [-4.44, 10.35, 8.48], [7.45, 8.13, 8.66], [-3.6, 12.18, 8.66], [-1.06, 10.85, 9.99], [1.17, 5.35, 9.88], [-5.02, 9.4, 9.88], [4.91, 6.8, 9.99], [0.11, 4.0, 10.12], [-3.96, 8.05, 10.13], [6.52, 7.49, 10.05], [-6.7, 8.82, 9.79], [2.84, 4.77, 9.79], [-2.67, 11.53, 10.05], [0.0, 0.01, 11.32], [3.84, 4.06, 11.31], [1.03, 6.47, 11.28], [-0.93, 9.78, 11.39], [-4.88, 10.52, 11.28], [4.78, 5.73, 11.39], [-1.28, 13.49, 12.77], [1.28, 2.71, 12.77], [2.56, 6.76, 12.77], [-2.56, 9.44, 12.77], [6.59, 7.55, 12.77], [-6.59, 8.66, 12.77], [2.75, 4.61, 12.77], [-2.75, 11.6, 12.77], [-0.97, 9.77, 14.19], [0.97, 6.43, 14.19], [4.82, 5.72, 14.19], [-4.82, 10.48, 14.19], [0.0, 0.0, 14.25], [3.85, 4.05, 14.25], [-1.14, 10.84, 15.61], [1.14, 5.36, 15.61], [-4.99, 9.41, 15.61], [4.99, 6.79, 15.61], [0.0, 4.05, 15.61], [-3.85, 8.1, 15.61], [6.64, 7.4, 15.61], [-6.64, 8.81, 15.61], [2.79, 4.76, 15.61], [-2.79, 11.45, 15.61], [0.0, 0.0, 16.97], [3.85, 4.05, 16.97], [0.97, 6.43, 17.03], [-0.97, 9.77, 17.03], [-4.82, 10.48, 17.03], [4.82, 5.72, 17.03], [-1.28, 13.49, 18.45], [1.28, 2.71, 18.45], [2.56, 6.76, 18.45], [-2.56, 9.44, 18.45], [6.59, 7.55, 18.45], [-6.59, 8.66, 18.45], [2.75, 4.61, 18.45], [-2.75, 11.6, 18.45], [-0.97, 9.77, 19.87], [0.97, 6.43, 19.87], [4.82, 5.72, 19.87], [-4.82, 10.48, 19.87], [0.0, 0.0, 19.92], [3.85, 4.05, 19.92], [-1.14, 10.84, 21.28], [1.14, 5.36, 21.28], [-4.99, 9.41, 21.28], [4.99, 6.79, 21.28], [0.0, 4.05, 21.28], [-3.85, 8.1, 21.28], [6.64, 7.4, 21.28], [-6.64, 8.81, 21.28], [2.79, 4.76, 21.28], [-2.79, 11.45, 21.28], [0.0, 0.0, 22.65], [3.85, 4.05, 22.65], [0.97, 6.43, 22.7], [-0.97, 9.77, 22.7], [-4.82, 10.48, 22.7], [4.82, 5.72, 22.7], [-1.25, 13.48, 24.07], [1.31, 2.71, 24.13], [2.53, 6.76, 24.12], [-2.59, 9.43, 24.09], [6.6, 7.54, 24.15], [-6.6, 8.67, 24.12], [2.77, 4.62, 24.11], [-2.72, 11.6, 24.13], [-1.03, 9.72, 25.57], [0.89, 6.37, 25.49], [4.93, 5.72, 25.58], [-4.76, 10.52, 25.52], [0.02, 0.03, 25.6], [-3.81, 12.18, 25.56], [-1.17, 10.83, 26.96], [1.07, 5.31, 26.91], [-4.86, 9.46, 26.94], [5.14, 6.77, 27.0], [-0.02, 3.97, 26.93], [-3.78, 8.12, 26.82], [6.75, 7.45, 27.1], [-6.51, 8.85, 26.88], [2.75, 4.78, 26.87], [-2.8, 11.46, 27.02], [-7.44, 8.23, 28.3], [3.77, 4.13, 28.23], [1.05, 6.34, 28.37], [-0.77, 9.76, 28.32], [-4.78, 10.55, 28.39], [4.77, 5.76, 28.4], [1.11, 2.77, 29.49], [3.01, 6.79, 29.28], [-6.54, 8.78, 29.82], [3.02, 4.69, 29.79], [-1.02, 5.65, 7.22], [4.87, 9.7, 7.22], [-1.05, 7.71, 7.1], [-2.8, 3.66, 7.1], [-1.13, 1.71, 8.52], [0.59, 14.41, 8.48], [-2.72, 5.76, 8.52], [3.26, 10.35, 8.48], [-0.25, 8.13, 8.66], [-3.6, 4.07, 8.66], [-1.06, 2.75, 9.99], [1.17, 13.45, 9.88], [2.68, 9.4, 9.88], [-2.78, 6.8, 9.99], [0.11, 12.1, 10.12], [3.73, 8.05, 10.13], [-1.18, 7.49, 10.05], [1.0, 8.82, 9.79], [2.84, 12.87, 9.79], [-2.67, 3.43, 10.05], [0.0, 8.11, 11.32], [-3.85, 4.06, 11.31], [1.03, 14.57, 11.28], [-0.93, 1.68, 11.39], [2.82, 10.52, 11.28], [-2.92, 5.73, 11.39], [-1.28, 5.39, 12.77], [1.28, 10.82, 12.77], [-5.13, 6.76, 12.77], [5.13, 9.44, 12.77], [-1.1, 7.55, 12.77], [1.1, 8.66, 12.77], [2.75, 12.71, 12.77], [-2.75, 3.5, 12.77], [-0.97, 1.67, 14.19], [0.97, 14.53, 14.19], [-2.87, 5.72, 14.19], [2.87, 10.48, 14.19], [0.0, 8.1, 14.25], [-3.85, 4.05, 14.25], [-1.14, 2.74, 15.61], [1.14, 13.47, 15.61], [2.7, 9.41, 15.61], [-2.7, 6.79, 15.61], [0.0, 12.15, 15.61], [3.85, 8.1, 15.61], [-1.06, 7.4, 15.61], [1.06, 8.81, 15.61], [2.79, 12.86, 15.61], [-2.79, 3.34, 15.61], [0.0, 8.1, 16.97], [-3.85, 4.05, 16.97], [0.97, 14.53, 17.03], [-0.97, 1.67, 17.03], [2.87, 10.48, 17.03], [-2.87, 5.72, 17.03], [-1.28, 5.39, 18.45], [1.28, 10.82, 18.45], [-5.13, 6.76, 18.45], [5.13, 9.44, 18.45], [-1.1, 7.55, 18.45], [1.1, 8.66, 18.45], [2.75, 12.71, 18.45], [-2.75, 3.5, 18.45], [-0.97, 1.67, 19.87], [0.97, 14.53, 19.87], [-2.87, 5.72, 19.87], [2.87, 10.48, 19.87], [0.0, 8.1, 19.92], [-3.85, 4.05, 19.92], [-1.14, 2.74, 21.28], [1.14, 13.47, 21.28], [2.7, 9.41, 21.28], [-2.7, 6.79, 21.28], [0.0, 12.15, 21.28], [3.85, 8.1, 21.28], [-1.06, 7.4, 21.28], [1.06, 8.81, 21.28], [2.79, 12.86, 21.28], [-2.79, 3.34, 21.28], [0.0, 8.1, 22.65], [-3.85, 4.05, 22.65], [0.97, 14.53, 22.7], [-0.97, 1.67, 22.7], [2.87, 10.48, 22.7], [-2.87, 5.72, 22.7], [-1.29, 5.36, 24.11], [1.31, 10.79, 24.13], [-5.15, 6.75, 24.14], [5.13, 9.41, 24.09], [-1.14, 7.52, 24.12], [1.07, 8.64, 24.11], [2.76, 12.69, 24.12], [-2.74, 3.47, 24.14], [-1.07, 1.63, 25.63], [0.94, 14.55, 25.55], [-2.84, 5.64, 25.61], [2.94, 10.4, 25.53], [-0.05, 8.06, 25.55], [3.85, 12.12, 25.59], [-1.2, 2.69, 27.07], [1.05, 13.49, 26.98], [2.74, 9.35, 26.95], [-2.74, 6.75, 27.02], [-0.06, 12.16, 26.98], [3.85, 7.99, 27.09], [-1.07, 7.32, 27.04], [1.13, 8.67, 26.85], [2.63, 12.75, 26.85], [-2.87, 3.3, 27.13], [0.14, 7.97, 28.19], [3.54, 12.07, 28.24], [1.11, 14.6, 28.41], [-0.73, 1.74, 28.51], [2.64, 10.39, 28.39], [-3.3, 5.77, 28.41], [0.75, 10.5, 29.55], [-4.89, 6.47, 29.7], [0.82, 8.41, 29.81], [2.7, 12.51, 29.8], [-2.64, 5.15, 48.9], [1.98, 11.63, 48.58], [-2.64, 5.15, 46.52], [-4.96, 5.95, 45.53], [4.27, 10.82, 45.67], [1.97, 11.63, 44.71], [-2.65, 5.15, 42.61], [1.97, 11.63, 42.26], [-2.65, 5.15, 38.93], [1.97, 11.63, 38.58], [-2.65, 5.15, 36.48], [-4.94, 5.99, 35.55], [4.33, 10.8, 35.72], [2.05, 11.62, 34.81], [-2.62, 5.28, 32.67], [2.19, 11.68, 32.38], [1.98, 3.53, 48.9], [-1.1, 1.91, 48.58], [1.98, 3.53, 46.52], [-0.34, 4.33, 45.53], [-6.5, 9.2, 45.67], [-1.11, 1.91, 44.71], [1.97, 3.53, 42.61], [-1.11, 1.91, 42.26], [1.97, 3.53, 38.93], [-1.11, 1.91, 38.58], [1.97, 3.53, 36.48], [-0.36, 4.35, 35.43], [-6.53, 9.21, 35.66], [-1.15, 1.83, 34.6], [1.83, 3.45, 32.72], [-1.12, 1.68, 32.17], [3.52, 8.39, 48.9], [0.44, 6.77, 48.58], [3.51, 8.39, 46.52], [1.2, 9.2, 45.53], [2.73, 5.96, 45.67], [0.43, 6.77, 44.71], [3.51, 8.39, 42.61], [0.43, 6.77, 42.26], [3.51, 8.39, 38.93], [0.43, 6.77, 38.58], [3.51, 8.39, 36.48], [1.2, 9.19, 35.51], [2.71, 5.97, 35.59], [0.43, 6.79, 34.63], [3.52, 8.26, 32.56], [0.35, 6.86, 32.13], [0.44, 14.87, 48.9], [-2.64, 13.25, 48.58], [0.44, 14.87, 46.52], [5.82, 7.58, 45.53], [-0.34, 12.44, 45.67], [-2.65, 13.25, 44.71], [0.43, 14.87, 42.61], [-2.65, 13.25, 42.26], [0.43, 14.87, 38.93], [-2.65, 13.25, 38.58], [0.43, 14.87, 36.48], [5.8, 7.51, 35.46], [-0.32, 12.44, 35.6], [-2.69, 13.22, 34.59], [0.51, 14.72, 32.66], [-2.7, 13.13, 32.12], [-1.1, 10.01, 48.9], [-4.18, 8.39, 48.58], [-1.1, 10.01, 46.52], [-3.42, 10.82, 45.53], [-1.88, 7.58, 45.67], [-4.19, 8.39, 44.71], [-1.11, 10.01, 42.61], [-4.19, 8.39, 42.26], [-1.11, 10.01, 38.93], [-4.19, 8.39, 38.58], [-1.11, 10.01, 36.48], [-3.41, 10.86, 35.56], [-1.86, 7.58, 35.63], [-4.18, 8.46, 34.73], [-1.03, 10.1, 32.63], [-4.21, 8.56, 32.35]], "relaxed_positions_A": [[-1.02, 13.75, 7.22], [-2.82, 9.7, 7.22], [6.65, 7.71, 7.1], [-2.8, 11.76, 7.1], [-1.13, 9.82, 8.52], [0.59, 6.31, 8.48], [4.98, 5.76, 8.52], [-4.44, 10.35, 8.48], [7.45, 8.13, 8.66], [-3.6, 12.18, 8.66], [-1.06, 10.85, 9.99], [1.17, 5.35, 9.88], [-5.02, 9.4, 9.88], [4.91, 6.8, 9.99], [0.11, 4.0, 10.12], [-3.96, 8.05, 10.13], [6.52, 7.49, 10.05], [-6.7, 8.82, 9.79], [2.84, 4.77, 9.79], [-2.67, 11.53, 10.05], [0.0, 0.01, 11.32], [3.84, 4.06, 11.31], [1.03, 6.47, 11.28], [-0.93, 9.78, 11.39], [-4.88, 10.52, 11.28], [4.78, 5.73, 11.39], [-1.28, 13.49, 12.77], [1.28, 2.71, 12.77], [2.56, 6.76, 12.77], [-2.56, 9.44, 12.77], [6.59, 7.55, 12.77], [-6.59, 8.66, 12.77], [2.75, 4.61, 12.77], [-2.75, 11.6, 12.77], [-0.97, 9.77, 14.19], [0.97, 6.43, 14.19], [4.82, 5.72, 14.19], [-4.82, 10.48, 14.19], [0.0, 0.0, 14.25], [3.85, 4.05, 14.25], [-1.14, 10.84, 15.61], [1.14, 5.36, 15.61], [-4.99, 9.41, 15.61], [4.99, 6.79, 15.61], [0.0, 4.05, 15.61], [-3.85, 8.1, 15.61], [6.64, 7.4, 15.61], [-6.64, 8.81, 15.61], [2.79, 4.76, 15.61], [-2.79, 11.45, 15.61], [0.0, 0.0, 16.97], [3.85, 4.05, 16.97], [0.97, 6.43, 17.03], [-0.97, 9.77, 17.03], [-4.82, 10.48, 17.03], [4.82, 5.72, 17.03], [-1.28, 13.49, 18.45], [1.28, 2.71, 18.45], [2.56, 6.76, 18.45], [-2.56, 9.44, 18.45], [6.59, 7.55, 18.45], [-6.59, 8.66, 18.45], [2.75, 4.61, 18.45], [-2.75, 11.6, 18.45], [-0.97, 9.77, 19.87], [0.97, 6.43, 19.87], [4.82, 5.72, 19.87], [-4.82, 10.48, 19.87], [0.0, 0.0, 19.92], [3.85, 4.05, 19.92], [-1.14, 10.84, 21.28], [1.14, 5.36, 21.28], [-4.99, 9.41, 21.28], [4.99, 6.79, 21.28], [0.0, 4.05, 21.28], [-3.85, 8.1, 21.28], [6.64, 7.4, 21.28], [-6.64, 8.81, 21.28], [2.79, 4.76, 21.28], [-2.79, 11.45, 21.28], [0.0, 0.0, 22.65], [3.85, 4.05, 22.65], [0.97, 6.43, 22.7], [-0.97, 9.77, 22.7], [-4.82, 10.48, 22.7], [4.82, 5.72, 22.7], [-1.25, 13.48, 24.09], [1.31, 2.72, 24.15], [2.53, 6.76, 24.14], [-2.59, 9.42, 24.11], [6.6, 7.54, 24.14], [-6.6, 8.67, 24.12], [2.77, 4.62, 24.11], [-2.72, 11.6, 24.12], [-1.02, 9.72, 25.57], [0.9, 6.38, 25.49], [4.92, 5.72, 25.57], [-4.76, 10.52, 25.52], [0.01, 0.03, 25.61], [-3.81, 12.18, 25.56], [-1.17, 10.83, 26.96], [1.06, 5.31, 26.9], [-4.86, 9.46, 26.95], [5.14, 6.78, 27.0], [-0.04, 3.98, 26.81], [-3.78, 8.13, 26.75], [6.75, 7.45, 27.09], [-6.51, 8.86, 26.88], [2.74, 4.77, 26.87], [-2.8, 11.47, 27.01], [-7.44, 8.25, 28.3], [3.77, 4.14, 28.23], [1.02, 6.32, 28.36], [-0.77, 9.77, 28.33], [-4.77, 10.55, 28.39], [4.76, 5.77, 28.4], [1.14, 2.78, 29.53], [2.99, 6.78, 29.3], [-6.52, 8.78, 29.82], [3.0, 4.69, 29.79], [-1.02, 5.65, 7.22], [4.87, 9.7, 7.22], [-1.05, 7.71, 7.1], [-2.8, 3.66, 7.1], [-1.13, 1.71, 8.52], [0.59, 14.41, 8.48], [-2.72, 5.76, 8.52], [3.26, 10.35, 8.48], [-0.25, 8.13, 8.66], [-3.6, 4.07, 8.66], [-1.06, 2.75, 9.99], [1.17, 13.45, 9.88], [2.68, 9.4, 9.88], [-2.78, 6.8, 9.99], [0.11, 12.1, 10.12], [3.73, 8.05, 10.13], [-1.18, 7.49, 10.05], [1.0, 8.82, 9.79], [2.84, 12.87, 9.79], [-2.67, 3.43, 10.05], [0.0, 8.11, 11.32], [-3.85, 4.06, 11.31], [1.03, 14.57, 11.28], [-0.93, 1.68, 11.39], [2.82, 10.52, 11.28], [-2.92, 5.73, 11.39], [-1.28, 5.39, 12.77], [1.28, 10.82, 12.77], [-5.13, 6.76, 12.77], [5.13, 9.44, 12.77], [-1.1, 7.55, 12.77], [1.1, 8.66, 12.77], [2.75, 12.71, 12.77], [-2.75, 3.5, 12.77], [-0.97, 1.67, 14.19], [0.97, 14.53, 14.19], [-2.87, 5.72, 14.19], [2.87, 10.48, 14.19], [0.0, 8.1, 14.25], [-3.85, 4.05, 14.25], [-1.14, 2.74, 15.61], [1.14, 13.47, 15.61], [2.7, 9.41, 15.61], [-2.7, 6.79, 15.61], [0.0, 12.15, 15.61], [3.85, 8.1, 15.61], [-1.06, 7.4, 15.61], [1.06, 8.81, 15.61], [2.79, 12.86, 15.61], [-2.79, 3.34, 15.61], [0.0, 8.1, 16.97], [-3.85, 4.05, 16.97], [0.97, 14.53, 17.03], [-0.97, 1.67, 17.03], [2.87, 10.48, 17.03], [-2.87, 5.72, 17.03], [-1.28, 5.39, 18.45], [1.28, 10.82, 18.45], [-5.13, 6.76, 18.45], [5.13, 9.44, 18.45], [-1.1, 7.55, 18.45], [1.1, 8.66, 18.45], [2.75, 12.71, 18.45], [-2.75, 3.5, 18.45], [-0.97, 1.67, 19.87], [0.97, 14.53, 19.87], [-2.87, 5.72, 19.87], [2.87, 10.48, 19.87], [0.0, 8.1, 19.92], [-3.85, 4.05, 19.92], [-1.14, 2.74, 21.28], [1.14, 13.47, 21.28], [2.7, 9.41, 21.28], [-2.7, 6.79, 21.28], [0.0, 12.15, 21.28], [3.85, 8.1, 21.28], [-1.06, 7.4, 21.28], [1.06, 8.81, 21.28], [2.79, 12.86, 21.28], [-2.79, 3.34, 21.28], [0.0, 8.1, 22.65], [-3.85, 4.05, 22.65], [0.97, 14.53, 22.7], [-0.97, 1.67, 22.7], [2.87, 10.48, 22.7], [-2.87, 5.72, 22.7], [-1.3, 5.36, 24.14], [1.31, 10.8, 24.14], [-5.15, 6.75, 24.15], [5.13, 9.41, 24.11], [-1.14, 7.53, 24.12], [1.08, 8.64, 24.11], [2.75, 12.69, 24.12], [-2.74, 3.47, 24.14], [-1.07, 1.62, 25.62], [0.94, 14.55, 25.55], [-2.86, 5.65, 25.61], [2.93, 10.41, 25.53], [-0.05, 8.07, 25.56], [3.84, 12.12, 25.6], [-1.21, 2.7, 27.06], [1.04, 13.49, 26.98], [2.75, 9.35, 26.95], [-2.76, 6.75, 27.02], [-0.07, 12.17, 26.91], [3.86, 8.01, 27.01], [-1.08, 7.32, 27.03], [1.13, 8.67, 26.86], [2.63, 12.75, 26.85], [-2.88, 3.32, 27.12], [0.13, 7.96, 28.19], [3.53, 12.08, 28.25], [1.09, 14.6, 28.41], [-0.73, 1.76, 28.49], [2.67, 10.38, 28.4], [-3.32, 5.79, 28.42], [0.77, 10.48, 29.57], [-4.93, 6.47, 29.73], [0.83, 8.4, 29.8], [2.67, 12.5, 29.79], [-2.63, 5.13, 48.91], [1.99, 11.62, 48.59], [-2.63, 5.14, 46.52], [-4.95, 5.94, 45.54], [4.28, 10.8, 45.68], [1.98, 11.61, 44.72], [-2.64, 5.13, 42.62], [1.98, 11.62, 42.27], [-2.64, 5.13, 38.94], [1.98, 11.61, 38.59], [-2.64, 5.13, 36.49], [-4.93, 5.97, 35.55], [4.34, 10.78, 35.74], [2.06, 11.59, 34.8], [-2.6, 5.25, 32.64], [2.22, 11.65, 32.39], [1.99, 3.51, 48.91], [-1.09, 1.89, 48.59], [1.99, 3.52, 46.52], [-0.33, 4.32, 45.54], [-6.49, 9.18, 45.68], [-1.1, 1.89, 44.72], [1.98, 3.51, 42.62], [-1.1, 1.89, 42.27], [1.98, 3.51, 38.94], [-1.1, 1.89, 38.59], [1.98, 3.51, 36.49], [-0.35, 4.33, 35.44], [-6.52, 9.2, 35.67], [-1.14, 1.8, 34.6], [1.84, 3.43, 32.71], [-1.11, 1.67, 32.19], [3.53, 8.37, 48.91], [0.45, 6.76, 48.59], [3.53, 8.38, 46.52], [1.21, 9.18, 45.54], [2.74, 5.94, 45.68], [0.44, 6.75, 44.72], [3.52, 8.37, 42.62], [0.44, 6.75, 42.27], [3.52, 8.37, 38.94], [0.44, 6.75, 38.59], [3.52, 8.37, 36.49], [1.21, 9.17, 35.53], [2.72, 5.95, 35.61], [0.44, 6.76, 34.62], [3.53, 8.23, 32.53], [0.36, 6.84, 32.13], [0.45, 14.86, 48.91], [-2.63, 13.24, 48.59], [0.45, 14.86, 46.52], [5.83, 7.56, 45.54], [-0.33, 12.42, 45.68], [-2.64, 13.24, 44.72], [0.44, 14.86, 42.62], [-2.64, 13.24, 42.27], [0.44, 14.85, 38.94], [-2.63, 13.23, 38.59], [0.44, 14.85, 36.49], [5.81, 7.49, 35.47], [-0.31, 12.42, 35.61], [-2.68, 13.2, 34.58], [0.52, 14.69, 32.62], [-2.69, 13.11, 32.13], [-1.09, 9.99, 48.91], [-4.17, 8.38, 48.59], [-1.09, 10.0, 46.52], [-3.41, 10.8, 45.54], [-1.87, 7.56, 45.68], [-4.18, 8.37, 44.72], [-1.1, 9.99, 42.62], [-4.18, 8.37, 42.27], [-1.1, 9.99, 38.94], [-4.17, 8.37, 38.59], [-1.1, 9.99, 36.49], [-3.4, 10.84, 35.57], [-1.85, 7.56, 35.64], [-4.17, 8.44, 34.71], [-1.02, 10.07, 32.62], [-4.19, 8.56, 32.34]], "largest_force_eV_per_A": 0.042}, "notes_on_the_results": {"warnings": ["Bi₂Al₄O₉'s bare levels, and so the dipole, are those of its partly filled plane, and may be far from a real surface's. So may the line-up, where the crystals hardly bond."]}, "run_times": ["structure search with the learned potential PET-MAD and D3 (320 atoms): 1,372 s on 16 vCPUs (AMD EPYC).", "r²SCAN+rVV10 potentials and edges of a bulk crystal in our DFT code, 2 runs (8 to 30 atoms): 6 to 7 s each on 16 vCPUs (AMD EPYC).", "HSE06 band edges of a bulk crystal in our DFT code (30 atoms): 16 s on 60 vCPUs (AMD EPYC).", "HSE06 band edges of a bulk crystal in our DFT code (8 atoms): 8 s on 16 vCPUs (AMD EPYC).", "r²SCAN+rVV10 relaxation of a slab in our DFT code, 3 runs (80 to 320 atoms): 101 to 3,640 s each on 16 vCPUs (Intel Xeon).", "r²SCAN+rVV10 single point of a slab in our DFT code, 3 runs (80 to 320 atoms): 67 to 470 s each on 16 vCPUs (AMD EPYC, Intel Xeon)."]}